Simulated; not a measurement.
{"formula": "Ba2Te3O8", "space_group": "C2/c", "property": "orbital make-up of the electronic states", "method": {"name": "r²SCAN+rVV10, with Löwdin's projections of the states", "program": "our DFT code", "known_error": "In our tests on 61 crystals, our DFT code and VASP agreed within 0.05 eV on a centre and 1 point on a share nine times in ten, but another choice of orbitals often changes a share by 10 to 60% of itself, and typically moves a centre by 0.1 eV, or by 0.3 for an early metal's d and 0.7 for a metal's p."}, "notes": ["Our DFT code projects the states on free atoms' orbitals, made orthogonal by Löwdin's method, and our own script averages over energy, so counts and shares are approximate.", "A shell's centre is the mean energy of the middle 80% of its filled states, over all its element's atoms, and its marks are the means around their 10% and 90% points. Its count includes its share of the bonds, so a formally empty shell has one too.", "What a shell has below the lowest energy that is counted, as in the 2s bands of N, O and F, is left out, so its count can be short.", "Energies are from the valence-band top, and states are counted down to −12 eV, or −17 for Ba 5p and Te 5s. A shell may have gaps between its marks, so its centre is a mean and needn't be a level. Weight in a distant band can pull a mark far out, and the centre too.", "The shares of the highest filled and the lowest empty state are means over any states that are degenerate with them. Those within 0.3 eV can differ, since a flatter band nearby can outweigh that state.", "The rest of the states lies in shells that aren't named, such as most elements' outer s, or in no orbital, as between the atoms. Most metals' empty p shells aren't projected on, so their neighbours' counts and shares take in part of that weight.", "The empty d shell of Ba is projected on for the shares, and not for the counts.", "The d shell of Ba is wide enough to take in part of the neighbours' states, so its weight in the filled states can be too high.", "These states are calculated without spin–orbit coupling, which would split Ba 5p and Te 5p.", "The remaining notes are on the crystal's structure and ground state.", "The gap in r²SCAN+rVV10 is typically 20 to 30% too narrow, by our tests."], "values": {"filled_shells": {"Ba 5p": {"electrons_per_atom": 5.9, "centre_eV": -10.08, "lower_mark_eV": -10.4, "upper_mark_eV": -8.5}, "Te 5s": {"electrons_per_atom": 1.3, "centre_eV": -7.68, "lower_mark_eV": -10.1, "upper_mark_eV": -0.6}, "Te 5p": {"electrons_per_atom": 2.0, "centre_eV": -3.55, "lower_mark_eV": -5.7, "upper_mark_eV": -0.9}, "O 2p": {"electrons_per_atom": 5.1, "centre_eV": -1.87, "lower_mark_eV": -5.2, "upper_mark_eV": -0.4}}, "shares_within_0.3_eV_of_the_valence_band_top_percent": {"O 2p": 77, "Te 5p": 9, "Te 5s": 8, "Ba 5d": 2, "the rest": 4}, "shares_within_0.3_eV_of_the_conduction_band_bottom_percent": {"Te 5p": 44, "O 2p": 19, "Ba 5d": 10, "Te 5s": 2, "the rest": 26}, "shares_of_the_highest_filled_state_percent": {"O 2p": 74, "Te 5p": 11, "Te 5s": 10, "Ba 5d": 1, "the rest": 4}, "shares_of_the_lowest_empty_state_percent": {"Te 5p": 41, "O 2p": 19, "Ba 5d": 10, "Te 5s": 2, "the rest": 28}}, "structure": {"cell": {"a": 14.74, "b": 6.309, "c": 13.724, "beta": 98.93}, "sites": [["Ba", "8f", 0.2248, 0.1301, 0.3528], ["Te", "4e", 0, 0.8442, 0.25], ["Te", "8f", 0.1183, 0.0955, 0.084], ["O", "8f", 0.0522, 0.0245, 0.3496], ["O", "8f", 0.1219, 0.1225, 0.6843], ["O", "8f", 0.1738, 0.3016, 0.1693], ["O", "8f", 0.2202, 0.021, 0.5394]], "relaxed_in": "r²SCAN+rVV10", "starting_structure": "a guess, made by putting other elements into another crystal's structure, and relaxing or resizing it with learned potentials"}, "ground_state": {"method": "r²SCAN+rVV10", "program": "our DFT code", "energy_above_hull_meV_per_atom": 96, "magnetic_order": "none"}, "notes_on_the_results": {"notes": ["The highest energy at which Ba 5p holds most of the states is −9.88 eV, and the next band begins 0.20 eV above that."]}, "run_times": {"this_property": ["Our DFT code, r²SCAN+rVV10 single point with density of states, 2 runs (26 atoms, 75 k-points, 400-point k-mesh for the density of states): 1.7 to 1.9 min each on 16 vCPUs (AMD EPYC).", "Of these, the runs added for the analysis of the shells (methods run: r²SCAN+rVV10) used 28 vCPU-minutes.", "Of these, the runs added for the analysis of the band edges (methods run: r²SCAN+rVV10) used 30 vCPU-minutes.", "A calculation may also rest on runs that weren't added for it."]}}